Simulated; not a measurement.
{"series": "Thermal ALD on Rh(100) from Rh(CH2CHCH2)(CO)2", "what_changes": "the co-reactant", "about": "These values are gathered from the members' own records, and the series may have further members that aren't given here. A pair of members is compared in the methods that have both. The methods disagree on it if two put it in opposite orders, each by more than any stated margin, and it's otherwise too close to tell if one is within that margin. Signs are counted likewise. A percentage is null where the mean size is within the margin. Agreement between methods doesn't show that they're right.", "quantities": [{"quantity": "the lowest temperature at which the film grows, limited or not, in K", "methods_and_checks": ["Our own mean-field simulations of thermal ALD on one face of the film, every 25 °C from 50 to 650 °C, with rate constants from plane-wave DFT: rev-vdW-DF2's structures and vibrations, and each functional's single points. Doses are 10 Pa of the precursor for 2 s and 100 Pa of each co-reactant for 10 s. optB88-vdW is close kin to rev-vdW-DF2, and RPBE has no dispersion, which can give a molecule a false barrier to landing. The model has only the film's own surface and buries free carbon only where a quantity says so, so it can miss the decomposition that ends a real window. It assumes that by-products never return, so that an uphill cycle can run, that a dose of Si or B limits itself, and that just one layer of a compound film can react in a cycle, and mixes freely. It also assumes that H and a co-reactant's own species don't crowd the precursor's, though in DFT's layers they do. Many windows rest on that, so a note gives rev-vdW-DF2's value with shared crowding where it differs. Each cycle has its own list of steps, whose choice can change a carbon-bearing precursor's growth hundreds of times, and decide whether there is any. A full layer can jam, since a step's products need their whole size in it, which can give a false lack of growth. Growth can be very sensitive to those sizes: making one residue 7% smaller cut one cycle's a hundredfold, and giving fragments that differ only in H their own sizes, in place of one, moved some onsets by over 200 K, in several functionals alike. Growth counts as the film's where it's near its composition, the precursor doesn't go on depositing with its residues, and no one foreign solid stays favoured, with over one atom a nm² of its foreign elements on the face, through all the doses (in unlimited growth, the precursor's) of the last cycle, or of most of the last ones where they swing. One usually is after some dose, so a real film may be impure. Growth doesn't count as self-limited where a longer dose of the precursor, or of a co-reactant with Al or Zn, was found to raise the deposit steeply, to several layers. All four functionals put every checked deposition from a halide, a carbonyl or RuO4 too far uphill, by about half of its enthalpy's mean size, so a lack of growth, or etching, may be false even where they agree. This model missed our pass mark against published processes (70% of each outcome right, and temperatures within 50 K, better than guessing their median and 75% in order). So did an earlier version, whose cases guided its changes. It ran at its own doses, on flat faces, and is fitted to no case, but wasn't built blind to any. Growth counted, self-limited or not, at any temperature that the paper tried, unless one foreign solid stayed favoured. The figures are rev-vdW-DF2's. Its new cases are too few for a pass. Of 6 processes that grew the metal, it grew it in 3, but all of those are just old cases with one more dose. In 6 that grew an oxide or a nitride, it grew no metal, but nothing else either. For 7 precursors, its temperatures of decomposition were a mean 219 K from the published ones (42% of the absolute temperature; +162 K with its sign), or 120 K (23%; +40 K) if their carbon can become graphite, against 85 K for guessing their median. Many of the published ones are only upper bounds, and one is disputed. On the old cases, which are no test of the changes, it grew the metal in 19 of the 24 that did (RPBE in 4, and rev-vdW-DF2 in 2 if every adsorbate crowds every other), and wrongly in 3 of the 11 that didn't. It was off by 78 K (16%; +58 K) in 18 lowest reported temperatures of growth, against 47 K for guessing, and by 267 K (50%; +255 K) in 8 of decomposition, or 126 K (24%; +37 K) with graphite, against 86 K. Temperatures outside 50 to 650 °C count as those ends, and without graphite 9 of the 15 precursors didn't decompose below 650 °C. Most of the processes that grew the metal burn the ligands of Ru, Rh or Ir, and none confirms the model's growth from a chloride, or of a silicide or an aluminide. The model also missed our pass mark on published processes for Co, Cu, Ni, Pt, W and four nitrides, with no silicide or aluminide among them. They were listed beforehand, but the model was then changed after runs on closely related cycles, and a few weren't calculated. In rev-vdW-DF2 it grew the metal in 13 of 15 that did (7 if every adsorbate crowds every other, and 4 in RPBE), though two of those were only a Cu precursor's own decomposition. The count stayed at 13 until more of nitrogen's steps were added, which made it 14, but that came after these results had been seen, so the gain is no test. It grew the metal in just 2 of 12 more that had been set aside as poorer tests. It grew a conducting nitride in 2 of 10 that did, and only from 450 °C. Of 28 that gave an oxide, another nitride or nothing, it wrongly grew the conductor in 11 (4 with that crowding), and nothing in 14. With O₂ or O₃ as the only co-reactant, all 12 processes of Co, Cu, Ni and W really gave oxides, but it gave the metal in 7. It was off by a mean 122 K (23% of the absolute temperature; +89 K with its sign) in 11 lowest reported temperatures of growth, most of all on the nitrides, against 79 K for guessing their median. In 11 temperatures of decomposition, many only bounds and none on Cu or Ni, it was off by 264 K (51%; +264 K), or 135 K (26%; +84 K) with graphite, against 66 K. Those figures count as 650 °C the 2 that didn't grow below that, and the 7 that didn't decompose (1 with graphite)."], "members": [{"member": "CH3OH", "note": "None up to 923 K in rev-vdW-DF2, r²SCAN+rVV10, optB88-vdW and RPBE. The precursor's carbon has no sink in the model's main runs, so any that stays shuts the face, and limits the growth by assumption. A lack of deposition by the precursor alone, or a window's upper end, is therefore no sign that it's stable. In the other limit, if its carbon can also become graphite with no barrier, which may be too easy, the precursor alone first goes on depositing at 175 °C in rev-vdW-DF2. Only bare C atoms and chains become graphite, so any other fragments can jam the face, and delay that by over 100 K. Near or below the simulated amounts of C*, DFT's layers rebuild the face or react, so their saturation is unsure, and a real face may go on reacting."}, {"member": "H2", "note": "None up to 923 K in RPBE. With shared crowding, 773 K. The cycles already deposit from 323 K in RPBE (solid C), and only the favouring of that solid keeps this from counting. How much of it would form wasn't calculated. At 250 °C rev-vdW-DF2 favours solid C after Rh(CH2CHCH2)(CO)2, by 0.94 eV an atom. The model keeps such atoms on top, for another dose to remove, so a real film may be less pure, or that solid. The precursor's carbon has no sink in the model's main runs, so any that stays shuts the face, and limits the growth by assumption. A lack of deposition by the precursor alone, or a window's upper end, is therefore no sign that it's stable. In the other limit, if its carbon can also become graphite with no barrier, which may be too easy, the precursor alone first goes on depositing at 175 °C in rev-vdW-DF2. Only bare C atoms and chains become graphite, so any other fragments can jam the face, and delay that by over 100 K. Near or below the simulated amounts of C*, DFT's layers rebuild the face or react, so their saturation is unsure, and a real face may go on reacting.", "rev-vdW-DF2": 373.0, "r²SCAN+rVV10": 398.0, "optB88-vdW": 348.0}, {"member": "H2O", "note": "With shared crowding, none. The cycles already deposit from 473 K in rev-vdW-DF2 (solid C), 498 K in r²SCAN+rVV10 (solid C), 448 K in optB88-vdW (solid C) and 523 K in RPBE (solid C), and only the favouring of that solid keeps this from counting. How much of it would form wasn't calculated. At 325 °C rev-vdW-DF2 favours solid C after Rh(CH2CHCH2)(CO)2, by 0.94 eV an atom. The model keeps such atoms on top, for another dose to remove, so a real film may be less pure, or that solid. The precursor's carbon has no sink in the model's main runs, so any that stays shuts the face, and limits the growth by assumption. A lack of deposition by the precursor alone, or a window's upper end, is therefore no sign that it's stable. In the other limit, if its carbon can also become graphite with no barrier, which may be too easy, the precursor alone first goes on depositing at 175 °C in rev-vdW-DF2. Only bare C atoms and chains become graphite, so any other fragments can jam the face, and delay that by over 100 K. Near or below the simulated amounts of C* and O*, DFT's layers rebuild the face or react, so their saturation is unsure, and a real face may go on reacting.", "rev-vdW-DF2": 498.0, "r²SCAN+rVV10": 548.0, "optB88-vdW": 498.0, "RPBE": 573.0}, {"member": "HCOOH", "note": "None up to 923 K in RPBE. With shared crowding, none. The cycles already deposit from 573 K in rev-vdW-DF2 (solid C), 598 K in r²SCAN+rVV10 (solid C) and 648 K in optB88-vdW (solid C), and only the favouring of that solid keeps this from counting. How much of it would form wasn't calculated. The precursor's carbon has no sink in the model's main runs, so any that stays shuts the face, and limits the growth by assumption. A lack of deposition by the precursor alone, or a window's upper end, is therefore no sign that it's stable. In the other limit, if its carbon can also become graphite with no barrier, which may be too easy, the precursor alone first goes on depositing at 175 °C in rev-vdW-DF2. Only bare C atoms and chains become graphite, so any other fragments can jam the face, and delay that by over 100 K. At 325 to 400 °C in rev-vdW-DF2; 375 to 400 °C in optB88-vdW the cycles don't settle, but swing, and their mean is given. Such swings need the model's uniform layer, and may not be real. Near or below the simulated amounts of C*, DFT's layers rebuild the face or react, so their saturation is unsure, and a real face may go on reacting.", "rev-vdW-DF2": 698.0, "r²SCAN+rVV10": 723.0, "optB88-vdW": 698.0}, {"member": "N2H4", "note": "With shared crowding, 798 K. The cycles already deposit from 623 K in rev-vdW-DF2 (solid C), 548 K in r²SCAN+rVV10 (solid C), 623 K in optB88-vdW (solid C) and 698 K in RPBE (solid C), and only the favouring of that solid keeps this from counting. How much of it would form wasn't calculated. The precursor's carbon has no sink in the model's main runs, so any that stays shuts the face, and limits the growth by assumption. A lack of deposition by the precursor alone, or a window's upper end, is therefore no sign that it's stable. In the other limit, if its carbon can also become graphite with no barrier, which may be too easy, the precursor alone first goes on depositing at 175 °C in rev-vdW-DF2. Only bare C atoms and chains become graphite, so any other fragments can jam the face, and delay that by over 100 K. Near or below the simulated amounts of C*, DFT's layers rebuild the face or react, so their saturation is unsure, and a real face may go on reacting.", "rev-vdW-DF2": 698.0, "r²SCAN+rVV10": 723.0, "optB88-vdW": 698.0, "RPBE": 748.0}, {"member": "NH3", "note": "With shared crowding, none. The cycles already deposit from 698 K in rev-vdW-DF2 (solid C), 698 K in r²SCAN+rVV10 (solid C), 698 K in optB88-vdW (solid C) and 823 K in RPBE (solid C), and only the favouring of that solid keeps this from counting. How much of it would form wasn't calculated. The precursor's carbon has no sink in the model's main runs, so any that stays shuts the face, and limits the growth by assumption. A lack of deposition by the precursor alone, or a window's upper end, is therefore no sign that it's stable. In the other limit, if its carbon can also become graphite with no barrier, which may be too easy, the precursor alone first goes on depositing at 175 °C in rev-vdW-DF2. Only bare C atoms and chains become graphite, so any other fragments can jam the face, and delay that by over 100 K. Near or below the simulated amounts of C* and N*, DFT's layers rebuild the face or react, so their saturation is unsure, and a real face may go on reacting.", "rev-vdW-DF2": 773.0, "r²SCAN+rVV10": 773.0, "optB88-vdW": 798.0, "RPBE": 848.0}, {"member": "O2", "note": "Perhaps lower in rev-vdW-DF2, r²SCAN+rVV10 and optB88-vdW. With shared crowding, 473 K. The cycles already deposit from 348 K in RPBE (solid C), and only the favouring of that solid keeps this from counting. How much of it would form wasn't calculated. At 225 °C rev-vdW-DF2 favours solid C after Rh(CH2CHCH2)(CO)2, by 0.90 eV an atom; and RhO2 after O2, by 0.50 eV an atom. The model keeps such atoms on top, for another dose to remove, so a real film may be less pure, or that solid. The precursor's carbon has no sink in the model's main runs, so any that stays shuts the face, and limits the growth by assumption. A lack of deposition by the precursor alone, or a window's upper end, is therefore no sign that it's stable. In the other limit, if its carbon can also become graphite with no barrier, which may be too easy, the precursor alone first goes on depositing at 175 °C in rev-vdW-DF2. Only bare C atoms and chains become graphite, so any other fragments can jam the face, and delay that by over 100 K. RhO2 leaves as fast as its vapour pressure in the model allows at 350 to 425 °C in RPBE. That rate is an upper bound, and the pressure can be several powers of ten off, so any etching, onset or end of growth there is unsure. Near or below the simulated amounts of C* and O*, DFT's layers rebuild the face or react, so their saturation is unsure, and a real face may go on reacting.", "rev-vdW-DF2": 323.0, "r²SCAN+rVV10": 323.0, "optB88-vdW": 323.0, "RPBE": 373.0}, {"member": "O2 and then H2", "note": "Perhaps lower in rev-vdW-DF2, r²SCAN+rVV10 and optB88-vdW. At 225 °C rev-vdW-DF2 favours solid C after Rh(CH2CHCH2)(CO)2, by 0.90 eV an atom; and RhO2 after O2, by 0.50 eV an atom. The model keeps such atoms on top, for another dose to remove, so a real film may be less pure, or that solid. The precursor's carbon has no sink in the model's main runs, so any that stays shuts the face, and limits the growth by assumption. A lack of deposition by the precursor alone, or a window's upper end, is therefore no sign that it's stable. In the other limit, if its carbon can also become graphite with no barrier, which may be too easy, the precursor alone first goes on depositing at 175 °C in rev-vdW-DF2. Only bare C atoms and chains become graphite, so any other fragments can jam the face, and delay that by over 100 K. RhO2 leaves as fast as its vapour pressure in the model allows at 350 to 425 °C in RPBE. That rate is an upper bound, and the pressure can be several powers of ten off, so any etching, onset or end of growth there is unsure. Near or below the simulated amounts of C* and O*, DFT's layers rebuild the face or react, so their saturation is unsure, and a real face may go on reacting.", "rev-vdW-DF2": 323.0, "r²SCAN+rVV10": 323.0, "optB88-vdW": 323.0, "RPBE": 348.0}, {"member": "O3", "note": "Perhaps lower in rev-vdW-DF2, r²SCAN+rVV10 and optB88-vdW. With shared crowding, 473 K. The cycles already deposit from 348 K in RPBE (solid C), and only the favouring of that solid keeps this from counting. How much of it would form wasn't calculated. At 225 °C rev-vdW-DF2 favours solid C after Rh(CH2CHCH2)(CO)2, by 0.90 eV an atom; and RhO2 after O3, by 0.50 eV an atom. The model keeps such atoms on top, for another dose to remove, so a real film may be less pure, or that solid. The precursor's carbon has no sink in the model's main runs, so any that stays shuts the face, and limits the growth by assumption. A lack of deposition by the precursor alone, or a window's upper end, is therefore no sign that it's stable. In the other limit, if its carbon can also become graphite with no barrier, which may be too easy, the precursor alone first goes on depositing at 175 °C in rev-vdW-DF2. Only bare C atoms and chains become graphite, so any other fragments can jam the face, and delay that by over 100 K. RhO2 leaves as fast as its vapour pressure in the model allows at 350 to 450 °C in RPBE. That rate is an upper bound, and the pressure can be several powers of ten off, so any etching, onset or end of growth there is unsure. Near or below the simulated amounts of C* and O*, DFT's layers rebuild the face or react, so their saturation is unsure, and a real face may go on reacting.", "rev-vdW-DF2": 323.0, "r²SCAN+rVV10": 323.0, "optB88-vdW": 323.0, "RPBE": 373.0}, {"member": "O3 and then H2", "note": "Perhaps lower in rev-vdW-DF2, r²SCAN+rVV10 and optB88-vdW. At 225 °C rev-vdW-DF2 favours solid C after Rh(CH2CHCH2)(CO)2, by 0.90 eV an atom; and RhO2 after O3, by 0.50 eV an atom. The model keeps such atoms on top, for another dose to remove, so a real film may be less pure, or that solid. The precursor's carbon has no sink in the model's main runs, so any that stays shuts the face, and limits the growth by assumption. A lack of deposition by the precursor alone, or a window's upper end, is therefore no sign that it's stable. In the other limit, if its carbon can also become graphite with no barrier, which may be too easy, the precursor alone first goes on depositing at 175 °C in rev-vdW-DF2. Only bare C atoms and chains become graphite, so any other fragments can jam the face, and delay that by over 100 K. RhO2 leaves as fast as its vapour pressure in the model allows at 350 to 450 °C in RPBE. That rate is an upper bound, and the pressure can be several powers of ten off, so any etching, onset or end of growth there is unsure. Near or below the simulated amounts of C* and O*, DFT's layers rebuild the face or react, so their saturation is unsure, and a real face may go on reacting.", "rev-vdW-DF2": 323.0, "r²SCAN+rVV10": 323.0, "optB88-vdW": 323.0, "RPBE": 348.0}], "agreement": {"margin": 25.0, "all methods but RPBE": {"on_each_member's_sign": {"agree": 9, "disagree": 0}, "on_each_pair's_order": {"agree": 25, "disagree": 0, "too_close_to_tell": 11}}, "all methods": {"on_each_member's_sign": {"agree": 9, "disagree": 0}, "on_each_pair's_order": {"agree": 25, "disagree": 0, "too_close_to_tell": 11}}, "r²SCAN+rVV10 against rev-vdW-DF2": {"on_each_member's_sign": {"agree": 9, "disagree": 0}, "on_each_pair's_order": {"agree": 29, "disagree": 0, "too_close_to_tell": 7}, "mean_difference": 13.9, "mean_absolute_difference_as_percent_of_the_mean_size": 2.9, "mean_absolute_difference_in_changes_between_members_as_percent_of_their_mean_size": 9.1}, "optB88-vdW against rev-vdW-DF2": {"on_each_member's_sign": {"agree": 9, "disagree": 0}, "on_each_pair's_order": {"agree": 25, "disagree": 0, "too_close_to_tell": 11}, "mean_difference": 0.0, "mean_absolute_difference_as_percent_of_the_mean_size": 1.2, "mean_absolute_difference_in_changes_between_members_as_percent_of_their_mean_size": 5.2}, "RPBE against rev-vdW-DF2": {"on_each_member's_sign": {"agree": 7, "disagree": 0}, "on_each_pair's_order": {"agree": 15, "disagree": 0, "too_close_to_tell": 6}, "mean_difference": 50.0, "mean_absolute_difference_as_percent_of_the_mean_size": 10.7, "mean_absolute_difference_in_changes_between_members_as_percent_of_their_mean_size": 11.0}}}, {"quantity": "the width of the film's window of self-limited growth up to 400 °C, in K (25 for each temperature in it)", "methods_and_checks": ["Our own mean-field simulations of thermal ALD on one face of the film, every 25 °C from 50 to 650 °C, with rate constants from plane-wave DFT: rev-vdW-DF2's structures and vibrations, and each functional's single points. Doses are 10 Pa of the precursor for 2 s and 100 Pa of each co-reactant for 10 s. optB88-vdW is close kin to rev-vdW-DF2, and RPBE has no dispersion, which can give a molecule a false barrier to landing. The model has only the film's own surface and buries free carbon only where a quantity says so, so it can miss the decomposition that ends a real window. It assumes that by-products never return, so that an uphill cycle can run, that a dose of Si or B limits itself, and that just one layer of a compound film can react in a cycle, and mixes freely. It also assumes that H and a co-reactant's own species don't crowd the precursor's, though in DFT's layers they do. Many windows rest on that, so a note gives rev-vdW-DF2's value with shared crowding where it differs. Each cycle has its own list of steps, whose choice can change a carbon-bearing precursor's growth hundreds of times, and decide whether there is any. A full layer can jam, since a step's products need their whole size in it, which can give a false lack of growth. Growth can be very sensitive to those sizes: making one residue 7% smaller cut one cycle's a hundredfold, and giving fragments that differ only in H their own sizes, in place of one, moved some onsets by over 200 K, in several functionals alike. Growth counts as the film's where it's near its composition, the precursor doesn't go on depositing with its residues, and no one foreign solid stays favoured, with over one atom a nm² of its foreign elements on the face, through all the doses (in unlimited growth, the precursor's) of the last cycle, or of most of the last ones where they swing. One usually is after some dose, so a real film may be impure. Growth doesn't count as self-limited where a longer dose of the precursor, or of a co-reactant with Al or Zn, was found to raise the deposit steeply, to several layers. All four functionals put every checked deposition from a halide, a carbonyl or RuO4 too far uphill, by about half of its enthalpy's mean size, so a lack of growth, or etching, may be false even where they agree. This model missed our pass mark against published processes (70% of each outcome right, and temperatures within 50 K, better than guessing their median and 75% in order). So did an earlier version, whose cases guided its changes. It ran at its own doses, on flat faces, and is fitted to no case, but wasn't built blind to any. Growth counted, self-limited or not, at any temperature that the paper tried, unless one foreign solid stayed favoured. The figures are rev-vdW-DF2's. Its new cases are too few for a pass. Of 6 processes that grew the metal, it grew it in 3, but all of those are just old cases with one more dose. In 6 that grew an oxide or a nitride, it grew no metal, but nothing else either. For 7 precursors, its temperatures of decomposition were a mean 219 K from the published ones (42% of the absolute temperature; +162 K with its sign), or 120 K (23%; +40 K) if their carbon can become graphite, against 85 K for guessing their median. Many of the published ones are only upper bounds, and one is disputed. On the old cases, which are no test of the changes, it grew the metal in 19 of the 24 that did (RPBE in 4, and rev-vdW-DF2 in 2 if every adsorbate crowds every other), and wrongly in 3 of the 11 that didn't. It was off by 78 K (16%; +58 K) in 18 lowest reported temperatures of growth, against 47 K for guessing, and by 267 K (50%; +255 K) in 8 of decomposition, or 126 K (24%; +37 K) with graphite, against 86 K. Temperatures outside 50 to 650 °C count as those ends, and without graphite 9 of the 15 precursors didn't decompose below 650 °C. Most of the processes that grew the metal burn the ligands of Ru, Rh or Ir, and none confirms the model's growth from a chloride, or of a silicide or an aluminide. The model also missed our pass mark on published processes for Co, Cu, Ni, Pt, W and four nitrides, with no silicide or aluminide among them. They were listed beforehand, but the model was then changed after runs on closely related cycles, and a few weren't calculated. In rev-vdW-DF2 it grew the metal in 13 of 15 that did (7 if every adsorbate crowds every other, and 4 in RPBE), though two of those were only a Cu precursor's own decomposition. The count stayed at 13 until more of nitrogen's steps were added, which made it 14, but that came after these results had been seen, so the gain is no test. It grew the metal in just 2 of 12 more that had been set aside as poorer tests. It grew a conducting nitride in 2 of 10 that did, and only from 450 °C. Of 28 that gave an oxide, another nitride or nothing, it wrongly grew the conductor in 11 (4 with that crowding), and nothing in 14. With O₂ or O₃ as the only co-reactant, all 12 processes of Co, Cu, Ni and W really gave oxides, but it gave the metal in 7. It was off by a mean 122 K (23% of the absolute temperature; +89 K with its sign) in 11 lowest reported temperatures of growth, most of all on the nitrides, against 79 K for guessing their median. In 11 temperatures of decomposition, many only bounds and none on Cu or Ni, it was off by 264 K (51%; +264 K), or 135 K (26%; +84 K) with graphite, against 66 K. Those figures count as 650 °C the 2 that didn't grow below that, and the 7 that didn't decompose (1 with graphite)."], "members": [{"member": "CH3OH", "note": "The precursor's carbon has no sink in the model's main runs, so any that stays shuts the face, and limits the growth by assumption. A lack of deposition by the precursor alone, or a window's upper end, is therefore no sign that it's stable. In the other limit, if its carbon can also become graphite with no barrier, which may be too easy, the precursor alone first goes on depositing at 175 °C in rev-vdW-DF2. Only bare C atoms and chains become graphite, so any other fragments can jam the face, and delay that by over 100 K. Near or below the simulated amounts of C*, DFT's layers rebuild the face or react, so their saturation is unsure, and a real face may go on reacting.", "rev-vdW-DF2": 0.0, "r²SCAN+rVV10": 0.0, "optB88-vdW": 0.0, "RPBE": 0.0}, {"member": "H2", "note": "With shared crowding, 0 K. The precursor's own deposition leaves 100 K of rev-vdW-DF2's window if its carbon can also become graphite with no barrier. At 250 °C rev-vdW-DF2 favours solid C after Rh(CH2CHCH2)(CO)2, by 0.94 eV an atom. The model keeps such atoms on top, for another dose to remove, so a real film may be less pure, or that solid. The precursor's carbon has no sink in the model's main runs, so any that stays shuts the face, and limits the growth by assumption. A lack of deposition by the precursor alone, or a window's upper end, is therefore no sign that it's stable. In the other limit, if its carbon can also become graphite with no barrier, which may be too easy, the precursor alone first goes on depositing at 175 °C in rev-vdW-DF2. Only bare C atoms and chains become graphite, so any other fragments can jam the face, and delay that by over 100 K. Near or below the simulated amounts of C*, DFT's layers rebuild the face or react, so their saturation is unsure, and a real face may go on reacting.", "rev-vdW-DF2": 325.0, "r²SCAN+rVV10": 300.0, "optB88-vdW": 25.0, "RPBE": 0.0}, {"member": "H2O", "note": "With shared crowding, 0 K. The precursor's own deposition leaves 0 K of rev-vdW-DF2's window if its carbon can also become graphite with no barrier. At 325 °C rev-vdW-DF2 favours solid C after Rh(CH2CHCH2)(CO)2, by 0.94 eV an atom. The model keeps such atoms on top, for another dose to remove, so a real film may be less pure, or that solid. The precursor's carbon has no sink in the model's main runs, so any that stays shuts the face, and limits the growth by assumption. A lack of deposition by the precursor alone, or a window's upper end, is therefore no sign that it's stable. In the other limit, if its carbon can also become graphite with no barrier, which may be too easy, the precursor alone first goes on depositing at 175 °C in rev-vdW-DF2. Only bare C atoms and chains become graphite, so any other fragments can jam the face, and delay that by over 100 K. Near or below the simulated amounts of C* and O*, DFT's layers rebuild the face or react, so their saturation is unsure, and a real face may go on reacting.", "rev-vdW-DF2": 200.0, "r²SCAN+rVV10": 150.0, "optB88-vdW": 200.0, "RPBE": 125.0}, {"member": "HCOOH", "note": "The precursor's carbon has no sink in the model's main runs, so any that stays shuts the face, and limits the growth by assumption. A lack of deposition by the precursor alone, or a window's upper end, is therefore no sign that it's stable. In the other limit, if its carbon can also become graphite with no barrier, which may be too easy, the precursor alone first goes on depositing at 175 °C in rev-vdW-DF2. Only bare C atoms and chains become graphite, so any other fragments can jam the face, and delay that by over 100 K. At 325 to 400 °C in rev-vdW-DF2; 375 to 400 °C in optB88-vdW the cycles don't settle, but swing, and their mean is given. Such swings need the model's uniform layer, and may not be real. Near or below the simulated amounts of C*, DFT's layers rebuild the face or react, so their saturation is unsure, and a real face may go on reacting.", "rev-vdW-DF2": 0.0, "r²SCAN+rVV10": 0.0, "optB88-vdW": 0.0, "RPBE": 0.0}, {"member": "N2H4", "note": "The precursor's carbon has no sink in the model's main runs, so any that stays shuts the face, and limits the growth by assumption. A lack of deposition by the precursor alone, or a window's upper end, is therefore no sign that it's stable. In the other limit, if its carbon can also become graphite with no barrier, which may be too easy, the precursor alone first goes on depositing at 175 °C in rev-vdW-DF2. Only bare C atoms and chains become graphite, so any other fragments can jam the face, and delay that by over 100 K. Near or below the simulated amounts of C*, DFT's layers rebuild the face or react, so their saturation is unsure, and a real face may go on reacting.", "rev-vdW-DF2": 0.0, "r²SCAN+rVV10": 0.0, "optB88-vdW": 0.0, "RPBE": 0.0}, {"member": "NH3", "note": "The precursor's carbon has no sink in the model's main runs, so any that stays shuts the face, and limits the growth by assumption. A lack of deposition by the precursor alone, or a window's upper end, is therefore no sign that it's stable. In the other limit, if its carbon can also become graphite with no barrier, which may be too easy, the precursor alone first goes on depositing at 175 °C in rev-vdW-DF2. Only bare C atoms and chains become graphite, so any other fragments can jam the face, and delay that by over 100 K. Near or below the simulated amounts of C* and N*, DFT's layers rebuild the face or react, so their saturation is unsure, and a real face may go on reacting.", "rev-vdW-DF2": 0.0, "r²SCAN+rVV10": 0.0, "optB88-vdW": 0.0, "RPBE": 0.0}, {"member": "O2", "note": "With shared crowding, 175 K. The precursor's own deposition leaves 150 K of rev-vdW-DF2's window if its carbon can also become graphite with no barrier. At 225 °C rev-vdW-DF2 favours solid C after Rh(CH2CHCH2)(CO)2, by 0.90 eV an atom; and RhO2 after O2, by 0.50 eV an atom. The model keeps such atoms on top, for another dose to remove, so a real film may be less pure, or that solid. The precursor's carbon has no sink in the model's main runs, so any that stays shuts the face, and limits the growth by assumption. A lack of deposition by the precursor alone, or a window's upper end, is therefore no sign that it's stable. In the other limit, if its carbon can also become graphite with no barrier, which may be too easy, the precursor alone first goes on depositing at 175 °C in rev-vdW-DF2. Only bare C atoms and chains become graphite, so any other fragments can jam the face, and delay that by over 100 K. RhO2 leaves as fast as its vapour pressure in the model allows at 350 to 425 °C in RPBE. That rate is an upper bound, and the pressure can be several powers of ten off, so any etching, onset or end of growth there is unsure. Near or below the simulated amounts of C* and O*, DFT's layers rebuild the face or react, so their saturation is unsure, and a real face may go on reacting.", "rev-vdW-DF2": 375.0, "r²SCAN+rVV10": 375.0, "optB88-vdW": 375.0, "RPBE": 325.0}, {"member": "O2 and then H2", "note": "With shared crowding, 275 K. The precursor's own deposition leaves 150 K of rev-vdW-DF2's window if its carbon can also become graphite with no barrier. At 225 °C rev-vdW-DF2 favours solid C after Rh(CH2CHCH2)(CO)2, by 0.90 eV an atom; and RhO2 after O2, by 0.50 eV an atom. The model keeps such atoms on top, for another dose to remove, so a real film may be less pure, or that solid. The precursor's carbon has no sink in the model's main runs, so any that stays shuts the face, and limits the growth by assumption. A lack of deposition by the precursor alone, or a window's upper end, is therefore no sign that it's stable. In the other limit, if its carbon can also become graphite with no barrier, which may be too easy, the precursor alone first goes on depositing at 175 °C in rev-vdW-DF2. Only bare C atoms and chains become graphite, so any other fragments can jam the face, and delay that by over 100 K. RhO2 leaves as fast as its vapour pressure in the model allows at 350 to 425 °C in RPBE. That rate is an upper bound, and the pressure can be several powers of ten off, so any etching, onset or end of growth there is unsure. Near or below the simulated amounts of C* and O*, DFT's layers rebuild the face or react, so their saturation is unsure, and a real face may go on reacting.", "rev-vdW-DF2": 375.0, "r²SCAN+rVV10": 375.0, "optB88-vdW": 375.0, "RPBE": 350.0}, {"member": "O3", "note": "With shared crowding, 175 K. The precursor's own deposition leaves 150 K of rev-vdW-DF2's window if its carbon can also become graphite with no barrier. At 225 °C rev-vdW-DF2 favours solid C after Rh(CH2CHCH2)(CO)2, by 0.90 eV an atom; and RhO2 after O3, by 0.50 eV an atom. The model keeps such atoms on top, for another dose to remove, so a real film may be less pure, or that solid. The precursor's carbon has no sink in the model's main runs, so any that stays shuts the face, and limits the growth by assumption. A lack of deposition by the precursor alone, or a window's upper end, is therefore no sign that it's stable. In the other limit, if its carbon can also become graphite with no barrier, which may be too easy, the precursor alone first goes on depositing at 175 °C in rev-vdW-DF2. Only bare C atoms and chains become graphite, so any other fragments can jam the face, and delay that by over 100 K. RhO2 leaves as fast as its vapour pressure in the model allows at 350 to 450 °C in RPBE. That rate is an upper bound, and the pressure can be several powers of ten off, so any etching, onset or end of growth there is unsure. Near or below the simulated amounts of C* and O*, DFT's layers rebuild the face or react, so their saturation is unsure, and a real face may go on reacting.", "rev-vdW-DF2": 375.0, "r²SCAN+rVV10": 375.0, "optB88-vdW": 375.0, "RPBE": 325.0}, {"member": "O3 and then H2", "note": "With shared crowding, 275 K. The precursor's own deposition leaves 150 K of rev-vdW-DF2's window if its carbon can also become graphite with no barrier. At 225 °C rev-vdW-DF2 favours solid C after Rh(CH2CHCH2)(CO)2, by 0.90 eV an atom; and RhO2 after O3, by 0.50 eV an atom. The model keeps such atoms on top, for another dose to remove, so a real film may be less pure, or that solid. The precursor's carbon has no sink in the model's main runs, so any that stays shuts the face, and limits the growth by assumption. A lack of deposition by the precursor alone, or a window's upper end, is therefore no sign that it's stable. In the other limit, if its carbon can also become graphite with no barrier, which may be too easy, the precursor alone first goes on depositing at 175 °C in rev-vdW-DF2. Only bare C atoms and chains become graphite, so any other fragments can jam the face, and delay that by over 100 K. RhO2 leaves as fast as its vapour pressure in the model allows at 350 to 450 °C in RPBE. That rate is an upper bound, and the pressure can be several powers of ten off, so any etching, onset or end of growth there is unsure. Near or below the simulated amounts of C* and O*, DFT's layers rebuild the face or react, so their saturation is unsure, and a real face may go on reacting.", "rev-vdW-DF2": 375.0, "r²SCAN+rVV10": 375.0, "optB88-vdW": 375.0, "RPBE": 350.0}], "agreement": {"margin": 25.0, "all methods but RPBE": {"on_each_member's_sign": {"agree": 5, "disagree": 0, "too_close_to_tell": 5}, "on_each_pair's_order": {"agree": 28, "disagree": 1, "too_close_to_tell": 16}}, "all methods": {"on_each_member's_sign": {"agree": 5, "disagree": 0, "too_close_to_tell": 5}, "on_each_pair's_order": {"agree": 28, "disagree": 1, "too_close_to_tell": 16}}, "r²SCAN+rVV10 against rev-vdW-DF2": {"on_each_member's_sign": {"agree": 6, "disagree": 0, "too_close_to_tell": 4}, "on_each_pair's_order": {"agree": 33, "disagree": 0, "too_close_to_tell": 12}, "mean_difference": -7.5, "mean_absolute_difference_as_percent_of_the_mean_size": 3.7, "mean_absolute_difference_in_changes_between_members_as_percent_of_their_mean_size": 6.8}, "optB88-vdW against rev-vdW-DF2": {"on_each_member's_sign": {"agree": 5, "disagree": 0, "too_close_to_tell": 5}, "on_each_pair's_order": {"agree": 28, "disagree": 1, "too_close_to_tell": 16}, "mean_difference": -30.0, "mean_absolute_difference_as_percent_of_the_mean_size": 14.8, "mean_absolute_difference_in_changes_between_members_as_percent_of_their_mean_size": 29.6}, "RPBE against rev-vdW-DF2": {"on_each_member's_sign": {"agree": 5, "disagree": 0, "too_close_to_tell": 5}, "on_each_pair's_order": {"agree": 28, "disagree": 1, "too_close_to_tell": 16}, "mean_difference": -55.0, "mean_absolute_difference_as_percent_of_the_mean_size": 27.2, "mean_absolute_difference_in_changes_between_members_as_percent_of_their_mean_size": 42.2}}}]}